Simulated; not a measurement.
{"reaction": "TaH3Cp2 + CH3CH2OH → TaH2(CH3CH2O)Cp2 + H2", "what": "Protolysis in the gas: the CH3CH2O of CH3CH2OH takes the place of H on Ta, and that leaves with its H.", "abbreviations": {"Cp": "cyclopentadienyl, C5H5"}, "about": "One reaction of two uncharged molecules in the gas. The first is a precursor for atomic layer or chemical vapour deposition, a fragment of one or the product of its earlier exchanges, and the other a co-reactant, etchant, by-product or radical that it may meet. Such reactions run where doses overlap, and are only analogues of those on a surface. The reaction was listed by rule, so the same pair may react faster in another way, and its molecules may never have been made. Each is taken as a monomer, though some, such as BH3 and many of Al's, dimerise. Formulas show which atoms are joined, and no multiple bonds.", "method": {"program": "PySCF 2.15.1, in Gaussian basis sets with density fitting. Elements beyond Kr have scalar-relativistic core potentials, and lighter ones no relativity.", "search": "The learned potential OrbMol-v2 searched each molecule's shapes, conformers and spins. It sought the path from random guesses with the bonds half made, and by drawing the free molecules together, and followed each saddle down on both sides. Isomers of one complex are taken to interconvert freely.", "structures": "The lowest few forms of each molecule and the lowest path's saddles were relaxed in ωB97X-D3(BJ), in def2-TZVP with def2-SVP on C and H. So were that path's intermediates, and the reactants' complex and the deepest one where the potential binds them by over 34 kJ/mol, in one whole spin. That functional also gave the harmonic vibrations (by finite differences), the dipoles, the Mayer bond orders and the Hirshfeld charges, whose free atoms are spherical, spin-restricted Hartree–Fock ones.", "energies": "Single points on those structures in def2-TZVPD, with no counterpoise correction. ωB97M-V is the main method, and each molecule has the spin that is lowest in it. Open shells are unrestricted, and so is a singlet saddle, pair's complex or molecule with a partly filled d shell, where ωB97X-D3(BJ) finds that lower. Those states were tested for stability only in that functional, from which the others start. The d⁰ molecules of Cr, Ru and Os were tested too, unless a doubt says otherwise, but are taken as open shells only where all four functionals prefer that by 8 kJ/mol or more, since exact exchange favours it. Other singlet molecules are restricted and untested. r²SCAN has no exact exchange, and usually puts barriers too low. Spin–orbit coupling is left out, but for the levels of free O, OH and halogen atoms, which are from separate first-order PBE0 runs in our DFT code.", "thermal_terms": "Ideal gases at 1 bar, of rigid rotors with unscaled harmonic vibrations, each in one conformer. The entropy of modes under about 100 cm⁻¹ is damped by Grimme's formula. All the methods share these terms.", "rates": "Transition-state theory from the free reactants over each saddle, with Eckart's tunnelling. That is in series with their meeting, as hard spheres 5 Å across, and with the products' parting, by detailed balance with such a meeting (or for a single product, with its falling apart at kT/h). They're forward rates, in the limit of high pressure, with any complex in a steady state. An error of 10 kJ/mol changes one eightfold at 300 °C. The shared entropies' error can be tenfold too, and isn't in the spread."}, "known_errors": ["Against measurements on small molecules, ωB97M-V missed three of our five marks. Its reaction enthalpies are off by 7 kJ/mol on average (8%) in 27 cases with no transition metal, which passed, and by 20 (24%) in 14 with one, which missed. Its 16 rates of abstraction are off threefold on average, which passed. Its 12 other rates are off twentyfold, and their changes between like cases by 106%, which missed. The worst are its only two of transition metals: Ti(NMe2)4 with NH3 is ten million times too slow, for no known reason, and Fe(CO)4 with H2, which changes spin, 20,000 times too fast. Its 20 activation energies are off by 7 kJ/mol (42%), which missed. In that order CCSD(T), which lacks that Ti case, is off by 6%, 16%, elevenfold, eightfold and 21%. Four more cases have no calculated rate. Nearly all the rates are of silanes and germanes, and none is of Mo, W, Ru, Rh or Ir, nor of an exchange between centres, a silylation, an addition to an oxo or a transfer of O.", "In 47 random cases with a rate, most of them small, a separate search from other random starts gave one over ten times higher in 1 (2%), by 300,000 times, and over ten times lower in 2.", "DFT refines only the potential's lowest saddle for a stage, unless that fails. "], "molecules": {"TaH3Cp2": {"spin": "singlet", "reacting_bonds": ["Ta–H 1.77 Å, order 0.92"], "charges_e": ["Ta +0.25"], "dipole_D": 2.84, "symmetry_number": 2}, "CH3CH2OH": {"spin": "singlet", "reacting_bonds": ["H–O 0.96 Å, order 0.98"], "dipole_D": 1.66, "symmetry_number": 1}, "TaH2(CH3CH2O)Cp2": {"spin": "singlet", "reacting_bonds": ["Ta–O 2.02 Å, order 0.90"], "charges_e": ["Ta +0.41"], "dipole_D": 2.6, "symmetry_number": 1}, "H2": {"spin": "singlet", "reacting_bonds": ["H–H 0.76 Å, order 1.00"], "dipole_D": 0.0, "symmetry_number": 2}}, "reaction_enthalpy_at_298_K_kJ_mol": {"ωB97M-V": -19.6, "PW6B95-D3(BJ)": -22.9, "PBE0-D3(BJ)": -12.4, "r²SCAN-D4": -31.1, "range": "18.7 kJ/mol, 87% of their mean size", "signs": "agree"}, "of_which_zero_point_kJ_mol": -18.4, "reaction_entropy_at_298_K_J_mol_K": -45.0, "ωB97M-V_reaction_free_energy_at_1_bar_kJ_mol": {"100 °C": -2.2, "200 °C": 2.9, "300 °C": 7.7, "400 °C": 12.4}, "paths": [{"whole_spin": "singlet", "tries": 224, "path": "The lowest found. A lower one may exist.", "stages": [{"saddle_between": "the reactants' complex and the products' complex, by descents on the potential, whose saddle is like this one", "imaginary_mode_cm-1": "744i", "enthalpy_over_the_free_reactants_at_298_K_kJ_mol": {"ωB97M-V": 123.5, "PW6B95-D3(BJ)": 112.9, "PBE0-D3(BJ)": 124.4, "r²SCAN-D4": 106.5, "range": "17.9 kJ/mol, 15% of their mean size", "signs": "agree"}, "of_which_zero_point_kJ_mol": -4.4, "entropy_at_298_K_J_mol_K": -171.7, "parting": ["Ta–H 2.12 Å, order 0.41", "H–O 1.34 Å, order 0.26"], "forming": ["Ta–O 2.30 Å, order 0.48", "H–H 0.90 Å, order 0.53"], "other_bonds_between_the_two": ["Ta–H 2.12 Å, order 0.20"], "charge_on_the_first_reactants_atoms_e": 0.2, "structure_Å": "Ta 0.00 0.00 0.00; C -1.50 0.73 1.74; H -2.56 0.50 1.65; C -0.51 -0.06 2.36; H -0.66 -1.03 2.84; C 0.73 0.63 2.27; H 1.69 0.29 2.66; C 0.48 1.87 1.64; H 1.24 2.62 1.41; C -0.88 1.93 1.27; H -1.38 2.75 0.77; C -1.99 -1.20 -0.82; H -2.88 -0.63 -1.06; C -1.69 -1.82 0.41; H -2.31 -1.80 1.30; C -0.41 -2.41 0.32; H 0.13 -2.93 1.11; C 0.04 -2.24 -1.02; H 1.00 -2.59 -1.42; C -0.93 -1.50 -1.72; H -0.86 -1.16 -2.75; H 1.02 -0.15 -1.85; H 1.61 -0.65 0.23; H -0.74 1.07 -1.18; C 2.50 3.56 -1.55; H 2.25 4.48 -2.09; H 3.23 2.99 -2.15; H 2.99 3.84 -0.60; C 1.26 2.72 -1.28; H 0.52 3.32 -0.70; H 0.75 2.48 -2.24; O 1.59 1.54 -0.60; H 1.44 0.53 -1.46"}], "lowest_complexes_found": [{"what": "the reactants' complex", "enthalpy_over_the_free_reactants_at_298_K_kJ_mol": {"ωB97M-V": -27.5, "PW6B95-D3(BJ)": -27.2, "PBE0-D3(BJ)": -27.6, "r²SCAN-D4": -27.2, "range": "0.4 kJ/mol, 1% of their mean size", "signs": "agree"}, "entropy_at_298_K_J_mol_K": -146.8, "parting": ["Ta–H 1.76 Å, order 0.85", "H–O 0.97 Å, order 0.90"], "forming": ["Ta–O 3.74 Å, order 0.00", "H–H 1.78 Å, order 0.08"], "charge_on_the_first_reactants_atoms_e": 0.04}]}], "rates": {"°C": [100, 200, 300, 400], "log10_rate_constant_cm3_per_molecule_and_s": {"ωB97M-V": [-32.6, -28.8, -26.3, -24.6], "PW6B95-D3(BJ)": [-31.1, -27.6, -25.4, -23.7], "PBE0-D3(BJ)": [-32.7, -28.9, -26.4, -24.6], "r²SCAN-D4": [-30.2, -26.9, -24.8, -23.2], "range": [2.5, 2.0, 1.6, 1.4]}, "ωB97M-V_log10_chance_per_collision": [-23.1, -19.4, -17.0, -15.2], "ωB97M-V_limited_at_300_°C_by": "a saddle", "ωB97M-V_tunnelling_factor_at_the_highest_saddle": [1.4, 1.3, 1.2, 1.1]}, "run_times": ["search over shapes, conformers and spins, with the learned potential OrbMol-v2, 3 runs (2 to 24 atoms): 12 to 188 s each on 4 vCPUs (AMD EPYC, Intel Xeon).", "ωB97X-D3(BJ) relaxations and vibrations, and single points in four functionals, in PySCF (24 atoms): 2,384 s on 8 vCPUs (AMD EPYC).", "ωB97X-D3(BJ) relaxations and vibrations, and single points in four functionals, in PySCF, 2 runs (2 to 9 atoms): 8 to 112 s each on 4 vCPUs (AMD EPYC, Intel Xeon).", "search over shapes, conformers and spins, with the learned potential OrbMol-v2 (31 atoms): 337 s on 16 vCPUs (AMD EPYC).", "ωB97X-D3(BJ) relaxations and vibrations, and single points in four functionals, in PySCF (31 atoms): 4,878 s on 16 vCPUs (AMD EPYC).", "search for a reaction's path, with the learned potential OrbMol-v2, 2 runs (33 atoms): 1,660 to 1,830 s each on 16 vCPUs (AMD EPYC).", "ωB97X-D3(BJ) saddle search and vibrations, and single points in four functionals, in PySCF (33 atoms): 9,178 s on 16 vCPUs (Intel Xeon).", "ωB97X-D3(BJ) relaxation of a complex, its vibrations, and single points in four functionals, in PySCF (33 atoms): 3,662 s on 16 vCPUs (AMD EPYC)."]}